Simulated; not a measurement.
{"formula": "FrAsCl6", "space_group": "C2/c", "property": "orbital make-up of the electronic states", "method": {"name": "r²SCAN+rVV10, with Löwdin's projections of the states", "program": "our DFT code", "known_error": "In our tests on 61 crystals, our DFT code and VASP agreed within 0.05 eV on a centre and 1 point on a share nine times in ten, but another choice of orbitals often changes a share by 10 to 60% of itself, and typically moves a centre by 0.1 eV, or by 0.3 for an early metal's d and 0.7 for a metal's p."}, "notes": ["Our DFT code projects the states on free atoms' orbitals, made orthogonal by Löwdin's method, and our own script averages over energy, so counts and shares are approximate.", "A shell's centre is the mean energy of the middle 80% of its filled states, over all its element's atoms, and its marks are the means around their 10% and 90% points. Its count includes its share of the bonds, so a formally empty shell has one too.", "Energies are from the valence-band top, and states are counted down to −17 eV. A shell may have gaps between its marks, so its centre is a mean and needn't be a level. Weight in a distant band can pull a mark far out, and the centre too.", "The shares of the highest filled and the lowest empty state are means over any states that are degenerate with them. Those within 0.3 eV can differ, since a flatter band nearby can outweigh that state.", "The rest of the states lies in shells that aren't named, such as most elements' outer s, or in no orbital, as between the atoms. Most metals' empty p shells aren't projected on, so their neighbours' counts and shares take in part of that weight.", "The values leave out spin–orbit coupling.", "The remaining notes are on the crystal's structure and ground state.", "Nearly all the compounds of Fr from which the hull is built are copies of like elements' compounds, so a missing competing phase is likelier than usual.", "The gap of a halide in r²SCAN+rVV10 is typically 25 to 35% too narrow, by our tests."], "structure": {"cell": {"a": 11.951, "b": 6.415, "c": 12.201, "beta": 104.09}, "sites": [["Fr", "4e", 0, 0.145, 0.25], ["As", "4c", 0.25, 0.25, 0], ["Cl", "8f", 0.0742, 0.3549, 0.8969], ["Cl", "8f", 0.1685, 0.0417, 0.5496], ["Cl", "8f", 0.2183, 0.4196, 0.153]], "relaxed_in": "r²SCAN+rVV10", "starting_structure": "a guess, made by putting other elements into another crystal's structure, with its cell estimated from like compounds, by learned potentials and a fit to DFT's volumes"}, "values": {"filled_shells": {"As 4s": {"electrons_per_atom": 1.4, "centre_eV": -12.2, "lower_mark_eV": -16.3, "upper_mark_eV": -9.3}, "As 4p": {"electrons_per_atom": 2.4, "centre_eV": null, "lower_mark_eV": null, "upper_mark_eV": -4.4}, "Cl 3p": {"electrons_per_atom": 5.3, "centre_eV": -1.55, "lower_mark_eV": -4.4, "upper_mark_eV": -0.3}}, "shares_within_0.3_eV_of_the_valence_band_top_percent": {"Cl 3p": 99, "the rest": 1}, "shares_within_0.3_eV_of_the_conduction_band_bottom_percent": {"Cl 3p": 68, "As 4s": 28, "the rest": 3}, "shares_of_the_highest_filled_state_percent": {"Cl 3p": 99, "the rest": 1}, "shares_of_the_lowest_empty_state_percent": {"Cl 3p": 65, "As 4s": 28, "the rest": 8}}, "ground_state": {"method": "r²SCAN+rVV10", "program": "our DFT code", "energy_above_hull_meV_per_atom": 0, "magnetic_order": "none"}, "notes_on_the_results": {"notes": ["Part of As 4p lies far down, among the s bands, which pull its lower mark down to −14.4 eV, and can pull its centre too, which comes out at −7.44 eV, so neither is given as a value."]}, "run_times": {"this_property": ["Our DFT code, r²SCAN+rVV10 single point with density of states (16 atoms, 75 k-points, 500-point k-mesh for the density of states): 93 s on 16 vCPUs (Intel Xeon)."]}}